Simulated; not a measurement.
{"material": "R-3m AgScO₂(01-12) on P4₂/mnm SnO₂(110)", "family": "junctions of semiconductors and insulators", "design": {"substrate": "SnO2", "film": "AgScO2", "fit": 1}, "method": "One abrupt interface between two stoichiometric slabs in vacuum, at 0 K, with the film strained to the substrate. Indices are on the axes of each space group's standard setting. Each crystal was relaxed beforehand in r²SCAN+rVV10 in VASP. The learned potential PET-MAD ranked its faces and endings, and with D3 chose the arrangement, and but for magnetic metals and some other magnets set the film's thinning and inner displacements and each slab's far face, which DFT holds as they are. r²SCAN+rVV10 in our DFT code (PAW, 480 eV, dipole correction) relaxed up to 6 Å on each side of the interface, and the same atoms of each slab alone, for up to three pairs of endings. The values are those of the pair with the highest work of separation less the cost of its two cuts, which is the potential's less what the bare slabs gain in DFT. Band edges are those of the unstrained bulk crystals in HSE06, plus any spin–orbit shift from r²SCAN in VASP, lined up by the atoms' potentials in each slab's middle, and followed to the interface along any field there.", "check_against_measurements": {"summary": "The valence offsets were compared with published measurements on 103 pairs, whatever face was measured, and the conduction offsets on 40, many of them derived from measured gaps. They were 0.91 and 0.93 eV off (root mean square). Half of the valence offsets were within 0.38 eV, but 19 missed by over 1 eV, and the worst by 3.9 eV. Sorted afterwards, those with a face that is said to be made neutral by a partly filled plane, or with a warning of a field, did no better than predicting no change, and those with a gap of over 6 eV were about 1.2 eV off. The work and the dipole are unchecked. About a fifth of the library was added after this comparison: most of its magnets, ordered alloys and semimetals, every crystal of over 24 atoms, and those with Pr, Nd or a noble gas.", "properties": {"valence offset": {"bar": "missed, with a mean error in a change of 0.92 eV, against a bar of 0.35 and 1.76 for predicting no change", "least_change_taken_as_resolved": "0.95 eV"}, "conduction offset": {"bar": "missed, with a mean error in a change of 0.70 eV, against a bar of 0.35 and 1.42 for predicting no change", "least_change_taken_as_resolved": "0.95 eV"}}}, "known_limit": "Our DFT code often warns that a k-mesh, which is shifted off Γ, lacks the crystal's symmetry. For 107 bulk crystals with that warning, the HSE06 gaps were within 0.1 eV of VASP's. Its effect on the slabs is untested.", "warnings": ["Nothing tests how far the two crystals would react in time, or whether this interface could be grown. Other faces, endings or oxygen contents can give very different values."], "caution": "Some of these results are doubtful; see the notes after them.", "substrate": {"formula": "SnO2", "space_group": "P4_2/mnm", "lattice_lengths_A": [4.752, 4.752, 3.205], "face": "(110)", "cells_in_the_ending": 1, "outer_planes_before_relaxing": "O, Sn₂O₂ at 1.3 Å, O at 2.6 Å", "on_the_relaxed_bare_face": "each element's outermost atom lies at a depth of 0.0 Å for O and 1.2 Å for Sn", "hse06_gap_eV": 2.85, "r2scan_rvv10_gap_without_spin_orbit_coupling_eV": 1.75, "spin_orbit_coupling_included": true, "bare_ionisation_energy_eV": 9.12, "bare_electron_affinity_eV": 6.27}, "film": {"formula": "AgScO2", "space_group": "R-3m", "lattice_lengths_A": [3.199, 3.199, 18.572], "face": "(01-12)", "cells_in_the_ending": 1, "outer_planes_before_relaxing": "O, AgSc at 0.6 Å, O at 1.2 Å, O at 2.7 Å", "on_the_relaxed_bare_face": "each element's outermost atom lies at a depth of 0.0 Å for O, 0.4 Å for Ag and 0.5 Å for Sc", "note": "The lattice lengths are the unstrained crystal's, and the bare levels the strained film's.", "hse06_gap_eV": 3.52, "r2scan_rvv10_gap_without_spin_orbit_coupling_eV": 2.52, "spin_orbit_coupling_included": true, "bare_ionisation_energy_eV": 5.88, "bare_electron_affinity_eV": 2.35}, "fit": "1 cell of AgScO₂(01-12) on 1 of SnO₂(110), with [2-1-10] along [001], in 21.5 Å² and 64 atoms; the film is strained by +4.0% and +0.2% in the plane and −1.7% along its normal", "values": {"valence_offset_eV": 0.96, "conduction_offset_eV": 1.63, "work_of_separation_J_per_m2": 1.82, "shortest_distance_across_A": 2.06, "interface_dipole_eV": -2.29, "alignment": "staggered (type II), with the lower conduction edge in SnO₂ and the higher valence edge in AgScO₂"}, "standard_errors": {}, "definitions": {"valence_offset_eV": "The film's valence edge less the substrate's.", "conduction_offset_eV": "The film's conduction edge less the substrate's.", "work_of_separation_J_per_m2": "The energy to part the interface into two relaxed slabs, with the film still strained.", "shortest_distance_across_A": "The shortest distance between an atom of the substrate and one of the film.", "interface_dipole_eV": "How far joining raises the film's levels against the substrate's, from where a common vacuum level puts them."}, "search": ["the learned potential PET-MAD, with D3's dispersion, relaxed 32 placings, and has a work of separation of 1.80 J/m² for this one", "SnO₂ ends, before relaxing and in one cell of its face, in O, Sn₂O₂ at 1.3 Å, O at 2.6 Å", "AgScO₂ ends, before relaxing and in one cell of its face, in O, AgSc at 0.6 Å, O at 1.2 Å, O at 2.7 Å"], "other_endings": [], "bonding": "shortest distance across 2.06 Å (O–Sn, the film's atom first); contacts within 1.17 times their covalent radii and 0.7 Å of both atoms' shortest: O–Sn 4.6 per nm² at 2.06 Å, Sc–O 4.6 per nm² at 2.07 Å", "structure": {"cell_A": [[3.205, 0.0, 0.0], [0.0, 6.72, 0.0], [0.0, 0.0, 50.4]], "symbols": "O Sn Sn O O O O Sn Sn O O O O Sn Sn O O O O Sn Sn O O O O Sn Sn O O O O Sn Sn O O O O Ag Sc O O Ag Sc O O Ag Sc O O Ag Sc O O Ag Sc O O Ag Sc O O Ag Sc O", "substrate_atoms": 36, "positions_from_the_learned_potential_A": [[3.2, 0.0, 6.71], [3.2, 3.36, 8.15], [1.6, 6.72, 7.88], [1.6, 2.11, 7.88], [1.6, 4.6, 7.88], [0.0, 6.72, 9.32], [3.2, 3.36, 10.14], [3.2, 6.72, 11.37], [1.6, 3.36, 11.46], [1.6, 5.4, 11.42], [1.6, 1.31, 11.42], [0.0, 3.36, 12.72], [0.0, 0.0, 13.46], [0.0, 3.36, 14.77], [1.6, 0.0, 14.77], [1.6, 2.05, 14.77], [1.6, 4.67, 14.77], [0.0, 0.0, 16.08], [0.0, 3.36, 16.82], [0.0, 0.0, 18.13], [1.6, 3.36, 18.13], [1.6, 5.41, 18.13], [1.6, 1.31, 18.13], [0.0, 3.36, 19.44], [0.0, 0.0, 20.18], [3.2, 3.36, 21.46], [1.6, 6.71, 21.5], [1.6, 2.05, 21.51], [1.6, 4.66, 21.45], [3.2, 6.67, 22.82], [3.2, 3.45, 23.5], [3.2, 0.03, 24.9], [1.6, 3.38, 24.78], [1.6, 5.43, 25.0], [1.6, 1.33, 24.77], [3.2, 3.27, 26.08], [1.61, 2.02, 43.69], [1.6, 4.06, 43.26], [0.0, 0.88, 43.23], [1.6, 6.15, 42.92], [0.0, 0.96, 41.21], [3.2, 3.01, 40.73], [1.6, 6.32, 40.82], [3.2, 5.05, 40.3], [1.6, 6.68, 38.75], [1.6, 2.04, 38.21], [3.2, 5.4, 38.21], [1.6, 4.12, 37.67], [0.0, 5.85, 36.14], [3.2, 1.21, 35.6], [1.6, 4.57, 35.6], [3.2, 3.29, 35.06], [1.6, 5.03, 33.53], [1.6, 0.39, 32.99], [3.2, 3.75, 32.99], [1.6, 2.47, 32.45], [0.0, 4.11, 30.9], [3.2, 6.15, 30.33], [1.6, 2.78, 30.4], [3.2, 1.49, 29.85], [1.6, 3.12, 28.35], [1.58, 5.35, 27.77], [0.0, 2.07, 27.76], [3.2, 0.23, 26.95]], "relaxed_positions_A": [[3.2, 0.0, 6.71], [3.2, 3.36, 8.15], [1.6, 6.72, 7.88], [1.6, 2.11, 7.88], [1.6, 4.6, 7.88], [0.0, 6.72, 9.32], [3.2, 3.36, 10.14], [3.2, 6.72, 11.37], [1.6, 3.36, 11.46], [1.6, 5.4, 11.42], [1.6, 1.31, 11.42], [0.0, 3.36, 12.72], [0.0, 0.0, 13.46], [0.0, 3.36, 14.77], [1.6, 0.0, 14.77], [1.6, 2.05, 14.77], [1.6, 4.67, 14.77], [0.0, 0.0, 16.08], [0.0, 3.36, 16.82], [0.0, 0.0, 18.13], [1.6, 3.36, 18.13], [1.6, 5.41, 18.13], [1.6, 1.31, 18.13], [0.0, 3.36, 19.44], [0.0, 0.0, 20.18], [3.21, 3.36, 21.46], [1.6, 6.71, 21.5], [1.6, 2.05, 21.5], [1.6, 4.66, 21.45], [3.2, 6.67, 22.82], [3.2, 3.45, 23.49], [3.2, 0.04, 24.9], [1.6, 3.38, 24.78], [1.6, 5.43, 24.99], [1.6, 1.33, 24.76], [3.2, 3.27, 26.08], [1.61, 2.0, 43.69], [1.6, 4.04, 43.26], [0.0, 0.86, 43.23], [1.6, 6.13, 42.92], [0.0, 0.94, 41.21], [3.2, 2.99, 40.74], [1.6, 6.3, 40.82], [3.2, 5.04, 40.3], [1.6, 6.66, 38.75], [1.6, 2.02, 38.21], [3.2, 5.38, 38.21], [1.6, 4.1, 37.67], [-0.0, 5.84, 36.14], [3.2, 1.2, 35.6], [1.6, 4.56, 35.6], [3.2, 3.28, 35.06], [1.6, 5.01, 33.53], [1.6, 0.37, 32.99], [3.2, 3.73, 32.99], [1.6, 2.45, 32.45], [-0.0, 4.1, 30.89], [3.2, 6.14, 30.33], [1.6, 2.77, 30.41], [3.2, 1.48, 29.85], [1.6, 3.13, 28.36], [1.58, 5.36, 27.79], [-0.0, 2.08, 27.77], [3.21, 0.24, 26.95]], "largest_force_eV_per_A": 0.013}, "notes_on_the_results": {"warnings": ["The joined cell has rearranged, moving an atom of O in AgScO₂ by 1.7 Å, and another search could end elsewhere."]}, "run_times": ["structure search with the learned potential PET-MAD and D3 (64 atoms): 188 s on 16 vCPUs (AMD EPYC).", "r²SCAN+rVV10 potentials and edges of a bulk crystal in our DFT code, 2 runs (4 to 6 atoms): 5 to 6 s each on 16 vCPUs (AMD EPYC, Intel Xeon).", "HSE06 band edges of a bulk crystal in our DFT code, 2 runs (4 to 6 atoms): 5 to 9 s each on 16 vCPUs (AMD EPYC).", "r²SCAN+rVV10 relaxation of a slab in our DFT code, 3 runs (28 to 64 atoms): 35 to 285 s each on 16 vCPUs (AMD EPYC).", "r²SCAN+rVV10 single point of a slab in our DFT code, 3 runs (28 to 64 atoms): 15 to 108 s each on 16 vCPUs (AMD EPYC)."]}